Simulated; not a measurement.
{"series": "Al in silicides, between the sites", "what_changes": "the host", "about": "These values are gathered from the members' own records, and the series may have further members that aren't given here. A pair of members is compared in the methods that have both. The methods disagree on it if two put it in opposite orders, each by more than any stated margin, and it's otherwise too close to tell if one is within that margin. Signs are counted likewise. A percentage is null where the mean size is within the margin. Agreement between methods doesn't show that they're right.", "quantities": [{"quantity": "the solution energy from the guest's element, in eV", "methods_and_checks": [{"for": ["C49 TiSi₂", "TiSi", "Ti₅Si₃", "CoSi₂", "NiSi", "NiSi₂", "Ni₂Si", "Ni₃Si", "ZrSi₂", "NbSi₂", "MoSi₂", "Mo₃Si", "CsCl-type RuSi", "RhSi", "Pd₂Si", "WSi₂", "IrSi"], "about": "Calculated in the DFT code at 0 K, at r²SCAN's structures, which began from a learned potential's search. The other methods are single points. These solution energies haven't been checked against measurements."}, {"for": ["VSi₂", "CoSi"], "about": "The other methods are single points. These solution energies haven't been checked against measurements."}], "members": [{"member": "C49 TiSi₂", "note": "In its lowest form the guest has taken a host atom's site, and pushed that atom out.", "r²SCAN": 4.23, "PBEsol": 4.34, "RPBE": 4.01, "optB86b-vdW": 4.12}, {"member": "TiSi", "note": "In its lowest form the guest has taken a host atom's site, and pushed that atom out.", "r²SCAN": 4.3, "PBEsol": 4.19, "RPBE": 3.97, "optB86b-vdW": 4.1}, {"member": "Ti₅Si₃", "note": "In its lowest form the guest has taken a host atom's site, and pushed that atom out.", "r²SCAN": 0.96, "PBEsol": 0.87, "RPBE": 0.84, "optB86b-vdW": 0.79}, {"member": "VSi₂"}, {"member": "CoSi"}, {"member": "CoSi₂", "r²SCAN": 0.95, "PBEsol": 0.97, "RPBE": 1.03, "optB86b-vdW": 1.12}, {"member": "NiSi", "note": "In its lowest form the guest has taken a host atom's site, and pushed that atom out.", "r²SCAN": 2.21, "PBEsol": 2.21, "RPBE": 2.06, "optB86b-vdW": 2.14}, {"member": "NiSi₂", "note": "In its lowest form the guest has taken a host atom's site, and pushed that atom out.", "r²SCAN": 3.67, "PBEsol": 3.17, "RPBE": 2.88, "optB86b-vdW": 3.04}, {"member": "Ni₂Si", "note": "In its lowest form the guest has taken a host atom's site, and pushed that atom out.", "r²SCAN": 3.03, "PBEsol": 3.06, "RPBE": 2.72, "optB86b-vdW": 2.89}, {"member": "Ni₃Si", "note": "In its lowest form the guest has taken a host atom's site, and pushed that atom out. A structure with a host atom further away lies about 0.1 eV lower, and isn't counted. Its own record lists a doubt.", "r²SCAN": 3.01, "PBEsol": 3.04, "RPBE": 2.49, "optB86b-vdW": 2.64}, {"member": "ZrSi₂", "r²SCAN": 2.48, "PBEsol": 2.63, "RPBE": 2.47, "optB86b-vdW": 2.53}, {"member": "NbSi₂", "note": "In its lowest form the guest has taken a host atom's site, and pushed that atom out.", "r²SCAN": 3.31, "PBEsol": 3.52, "RPBE": 3.32, "optB86b-vdW": 3.3}, {"member": "MoSi₂", "note": "In its lowest form the guest has taken a host atom's site, and pushed that atom out. Its own record lists a doubt.", "r²SCAN": 4.99, "PBEsol": 5.11, "RPBE": 4.84, "optB86b-vdW": 4.82}, {"member": "Mo₃Si", "note": "In its lowest form the guest has taken a host atom's site, and pushed that atom out.", "r²SCAN": 6.03, "PBEsol": 6.04, "RPBE": 5.53, "optB86b-vdW": 5.72}, {"member": "CsCl-type RuSi", "note": "In its lowest form the guest has taken a host atom's site, and pushed that atom out.", "r²SCAN": 5.76, "PBEsol": 5.85, "RPBE": 5.26, "optB86b-vdW": 5.37}, {"member": "RhSi", "note": "In its lowest form the guest has taken a host atom's site, and pushed that atom out.", "r²SCAN": 1.86, "PBEsol": 2.12, "RPBE": 1.81, "optB86b-vdW": 1.89}, {"member": "Pd₂Si", "r²SCAN": -0.71, "PBEsol": -0.59, "RPBE": -0.74, "optB86b-vdW": -0.63}, {"member": "WSi₂", "note": "In its lowest form the guest has taken a host atom's site, and pushed that atom out. Its own record lists a doubt.", "r²SCAN": 5.85, "PBEsol": 5.97, "RPBE": 5.67, "optB86b-vdW": 5.65}, {"member": "IrSi", "r²SCAN": 1.18, "PBEsol": 1.49, "RPBE": 1.17, "optB86b-vdW": 1.16}]}, {"quantity": "the migration barrier as an interstitial, along the easiest direction, in eV", "methods_and_checks": [{"for": ["C49 TiSi₂", "TiSi", "Ti₅Si₃", "CoSi₂", "NiSi", "NiSi₂", "Ni₂Si", "Ni₃Si", "ZrSi₂", "NbSi₂", "MoSi₂", "Mo₃Si", "CsCl-type RuSi", "RhSi", "Pd₂Si", "WSi₂", "IrSi"], "about": "Calculated in the DFT code at 0 K, at r²SCAN's structures, which began from a learned potential's search. The other methods are single points. Interstitials' barriers in compounds haven't been checked against measurements."}, {"for": ["VSi₂", "CoSi"], "about": "The other methods are single points. Interstitials' barriers in compounds haven't been checked against measurements."}], "members": [{"member": "C49 TiSi₂", "note": "In its lowest form the guest has taken a host atom's site, and pushed that atom out.", "r²SCAN": 1.14, "PBEsol": 1.09, "RPBE": 1.0, "optB86b-vdW": 1.12}, {"member": "TiSi", "note": "In its lowest form the guest has taken a host atom's site, and pushed that atom out.", "r²SCAN": 2.25, "PBEsol": 2.21, "RPBE": 2.09, "optB86b-vdW": 2.11}, {"member": "Ti₅Si₃", "note": "In its lowest form the guest has taken a host atom's site, and pushed that atom out.", "r²SCAN": 2.2, "PBEsol": 2.05, "RPBE": 2.13, "optB86b-vdW": 2.04}, {"member": "VSi₂"}, {"member": "CoSi"}, {"member": "CoSi₂", "r²SCAN": 2.99, "PBEsol": 2.84, "RPBE": 2.61, "optB86b-vdW": 2.71}, {"member": "NiSi", "note": "In its lowest form the guest has taken a host atom's site, and pushed that atom out.", "r²SCAN": 1.55, "PBEsol": 1.57, "RPBE": 1.39, "optB86b-vdW": 1.5}, {"member": "NiSi₂", "note": "In its lowest form the guest has taken a host atom's site, and pushed that atom out.", "r²SCAN": 1.53, "PBEsol": 1.36, "RPBE": 1.33, "optB86b-vdW": 1.36}, {"member": "Ni₂Si", "note": "In its lowest form the guest has taken a host atom's site, and pushed that atom out.", "r²SCAN": 1.23, "PBEsol": 1.31, "RPBE": 1.06, "optB86b-vdW": 1.11}, {"member": "Ni₃Si", "note": "In its lowest form the guest has taken a host atom's site, and pushed that atom out. A structure with a host atom further away lies about 0.1 eV lower, and isn't counted. Its own record lists a doubt.", "r²SCAN": 1.14, "PBEsol": 1.07, "RPBE": 0.96, "optB86b-vdW": 0.99}, {"member": "ZrSi₂", "r²SCAN": 1.45, "PBEsol": 1.39, "RPBE": 1.35, "optB86b-vdW": 1.46}, {"member": "NbSi₂", "note": "In its lowest form the guest has taken a host atom's site, and pushed that atom out.", "r²SCAN": 0.78, "PBEsol": 0.69, "RPBE": 0.69, "optB86b-vdW": 0.7}, {"member": "MoSi₂", "note": "In its lowest form the guest has taken a host atom's site, and pushed that atom out. Its own record lists a doubt.", "r²SCAN": 1.01, "PBEsol": 0.93, "RPBE": 0.91, "optB86b-vdW": 0.88}, {"member": "Mo₃Si", "note": "In its lowest form the guest has taken a host atom's site, and pushed that atom out. Its own record lists a doubt.", "r²SCAN": 1.45, "PBEsol": 1.4, "RPBE": 1.44, "optB86b-vdW": 1.39}, {"member": "CsCl-type RuSi", "note": "In its lowest form the guest has taken a host atom's site, and pushed that atom out.", "r²SCAN": 2.09, "PBEsol": 1.9, "RPBE": 1.86, "optB86b-vdW": 1.84}, {"member": "RhSi", "note": "In its lowest form the guest has taken a host atom's site, and pushed that atom out.", "r²SCAN": 0.32, "PBEsol": 0.31, "RPBE": 0.27, "optB86b-vdW": 0.28}, {"member": "Pd₂Si", "note": "Its own record lists a doubt.", "r²SCAN": 3.35, "PBEsol": 3.48, "RPBE": 3.08, "optB86b-vdW": 3.32}, {"member": "WSi₂", "note": "In its lowest form the guest has taken a host atom's site, and pushed that atom out. Its own record lists a doubt.", "r²SCAN": 1.0, "PBEsol": 0.92, "RPBE": 0.9, "optB86b-vdW": 0.86}, {"member": "IrSi", "r²SCAN": 0.6, "PBEsol": 0.38, "RPBE": 0.48, "optB86b-vdW": 0.54}]}]}